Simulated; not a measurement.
{"property": "how strain changes a point defect's energies", "host": "β-Si3N4", "formula": "Si3N4", "defect": "B on a site of Si paired with an interstitial H", "symbol": "B_Si–H_i", "method": "Plane-wave PAW DFT, in a supercell of 168 sites with one k-point away from Γ, Gaussian smearing of 0.01 eV and no symmetry, at 0 K and without vibrations, dispersion or spin–orbit coupling. Each charge starts from its own lowest site, structure and spin, which a search of many sites, rebonded shapes and random moves had found in r²SCAN and HSE06, without strain and with an older build. HSE06 relaxed the atoms to 0.005 eV/Å without strain, and to 0.01 at each strain of the series. DD-r²SCAN and r²SCAN each moved the atoms again, without strain. Each method has its own lattice and elastic constants, and its cutoff's middle is 510 eV in HSE06, 570 eV in DD-r²SCAN and 570 eV in r²SCAN. DD-r²SCAN is a dielectric-dependent global hybrid on r²SCAN, whose 24.8% of exact exchange is the inverse of r²SCAN's optical permittivity. Each relaxed cell was searched for lower electronic states. A strained one starts from the unstrained structure and magnetic order, so another form may come lower under strain. Dipoles come from the stress less the perfect supercell's, averaged over the defect's own symmetry. Charged formation energies have Kumagai and Oba's correction, with r²SCAN's static permittivity and its slope in the strain. Their dipoles take the band edge's own slope, in place of the program's estimated offset.", "known_error": "Against measurements, and as a share of their mean size, HSE06 missed the volumes of 12 dopants in Si, Ge, GaAs and diamond by 20% on average, the pressure shifts of 16 levels in Si, Ge, GaAs and InP by 19%, and the traceless dipoles of 6 defects in Si and diamond by 26%, with every clear sign right. Most of those levels' shifts are largely the band's own. No other host was checked, and so no oxide or nitride.", "definitions": "Strain and stress are positive in tension. The conventional cell's a lies along x and its b in the plane of x and y, and tensors are listed as xx, yy, zz, yz, xz and xy. The elastic dipole is minus the formation energy's slope in the strain, with the atoms' chemical potentials fixed. The relaxation volume is that energy's slope in the pressure, where 1 Å³ is 6.24 meV/GPa. It's the crystal's change of volume at a fixed number of sites. An atom's listed neighbours are only its nearest, and may leave out bonds that are over about a tenth longer. A charged defect's values depend on where its electrons go, and have the Fermi level tied to the valence band's top unless they name the conduction band. Where a strain splits either edge, dipoles and slopes take its mean, while the series takes the highest valence state and the lowest conduction one. Under biaxial strain the crystal is a film on the named plane with a free face, and under uniaxial stress a bar along the named direction with free sides, both by linear elasticity. Slopes are for the printed orientation under each equivalent plane or direction. The series takes at each sign the one that lowers the energy most, as if the defect could turn. Each charge is oriented and turned by itself, so the difference of two charges' printed slopes needn't be a level's. The values hold only for the printed form and its copies under the host's symmetry. Any form on an unlike site or along an unlike bond wasn't strained, though it can lie close in energy and have slopes of the other sign.", "notes": ["At the charge -2: In the search this pair lay above its separated parts at every Fermi level, so it isn't bound, and would last only while they can't move.", "At a biaxial strain of -2% in HSE06, the charge 0 may have changed its form, as an atom moved 0.51 Å.", "At a biaxial strain of -1% in HSE06, the charge 0 may have changed its form, as an atom moved 0.48 Å.", "At a biaxial strain of +2% in HSE06, the charge 0 may have changed its form, as an atom moved 0.40 Å."], "host_crystal": {"space_group": "P6_3/m", "a_b_c_Å": {"HSE06": [7.598, 7.598, 2.903], "DD-r²SCAN": [7.566, 7.566, 2.892], "r²SCAN": [7.605, 7.605, 2.906]}, "volume_per_atom_Å3": {"HSE06": 10.36, "DD-r²SCAN": 10.24, "r²SCAN": 10.4}, "bulk_modulus_GPa": {"HSE06": 257, "DD-r²SCAN": 269, "r²SCAN": 254}, "elastic_constants_in_HSE06_GPa": {"C11": 439, "C12": 199, "C13": 116, "C33": 571, "C44": 109, "C66": 120}, "band_gap_eV": {"HSE06": 5.78, "DD-r²SCAN": 7.01, "r²SCAN": 4.99}, "gap_under_pressure_meV_per_GPa": {"HSE06": 13.8, "DD-r²SCAN": 14.1, "r²SCAN": 14.4}, "dipole_to_add_per_unit_charge_for_the_conduction_band_in_HSE06_eV": [-4.3, -4.3, 21.1, 0.0, 0.0, 0.0]}, "states": [{"charge": 0, "net_spin_μB": 0, "structure_in_HSE06": {"point_group_within_0.1_Å": "1", "in_words": "One B has 3 N at 1.47 to 1.52 Å, and lies 0.63 Å from a site of Si, which in the perfect crystal has 4 neighbours at a mean 1.73 Å. One H lies between the sites, with 1 N at 1.01 Å.", "nearest_atoms_Å": ["B 0.89 0.45 0.45", "H -0.89 -0.44 -0.45", "N -1.38 -0.63 0.41", "N 0.29 1.79 0.44", "N 1.26 -0.18 1.76", "N 1.25 -0.18 -0.88"]}, "Bader_charges_and_volumes_in_HSE06": "B +2.28 e and 2.0 Å³; H +0.40 e and 1.9 Å³; the perfect host's N -2.39 e and 15.7 Å³; the perfect host's Si +3.19 e and 3.2 Å³", "elastic_dipole_eV": {"HSE06": [4.0, -1.7, -10.4, 0.1, -1.6, 3.6], "DD-r²SCAN": [4.4, -1.6, -10.6, 0.1, -1.6, 3.8], "r²SCAN": [4.3, -1.5, -10.3, 0.1, -1.6, 3.6]}, "relaxation_volume_Å3": {"HSE06": -1.5, "DD-r²SCAN": -1.4, "r²SCAN": -1.4}, "slopes_of_the_formation_energy": {"meV_per_%_of_biaxial_strain": {"(0 0 1)": {"HSE06": -65, "DD-r²SCAN": -71, "r²SCAN": -69}}, "meV_per_%_of_strain_under_uniaxial_stress": {"[1 0 0]": {"HSE06": -59, "DD-r²SCAN": -63, "r²SCAN": -62}, "[1 1 0]": {"HSE06": -43, "DD-r²SCAN": -45, "r²SCAN": -44}, "[0 1 0]": {"HSE06": 46, "DD-r²SCAN": 47, "r²SCAN": 46}}}}, {"charge": -2, "net_spin_μB": 0, "structure_in_HSE06": {"point_group_within_0.1_Å": "m", "in_words": "One H lies between the sites, with 1 B at 1.22 Å. One B lies between the sites, with 1 H at 1.22 Å and 3 N at 1.56 to 1.63 Å. A site of Si, which in the perfect crystal has 4 neighbours at a mean 1.73 Å, is empty, with 4 N at 1.68 to 1.85 Å from its middle.", "nearest_atoms_Å": ["B -0.05 0.00 0.00", "H 1.01 0.60 0.00", "N -1.14 1.12 0.00", "N -0.01 -0.89 1.36", "N -0.01 -0.90 -1.36", "N -2.66 -1.33 0.00"]}, "Bader_charges_and_volumes_in_HSE06": "H -0.67 e and 8.0 Å³; B +2.14 e and 2.0 Å³", "elastic_dipole_eV": {"HSE06": [6.3, -0.9, -8.1, 0.0, 0.0, -0.3], "DD-r²SCAN": [6.6, -0.8, -8.3, 0.0, 0.0, -0.6], "r²SCAN": [6.7, -0.6, -8.0, 0.0, 0.0, -0.5]}, "relaxation_volume_Å3": {"HSE06": -0.4, "DD-r²SCAN": -0.3, "r²SCAN": -0.2}, "relaxation_volume_with_the_Fermi_level_at_the_conduction_band_Å3": {"HSE06": -4.8, "DD-r²SCAN": -4.8, "r²SCAN": -4.9}, "slopes_of_the_formation_energy": {"meV_per_%_of_biaxial_strain": {"(0 0 1)": {"HSE06": -87, "DD-r²SCAN": -91, "r²SCAN": -92}}, "meV_per_%_of_strain_under_uniaxial_stress": {"[1 0 0]": {"HSE06": -76, "DD-r²SCAN": -79, "r²SCAN": -79}, "[1 1 0]": {"HSE06": 4, "DD-r²SCAN": 8, "r²SCAN": 6}, "[0 1 0]": {"HSE06": -3, "DD-r²SCAN": -7, "r²SCAN": -7}}}}], "levels": [{"transition": "(0/-2)", "above_the_valence_band_eV": {"HSE06": 4.1, "DD-r²SCAN": 4.66, "r²SCAN": 3.4}, "growth_of_its_distance_from_the_valence_band_meV_per_GPa": {"HSE06": 3, "DD-r²SCAN": 3, "r²SCAN": 4}, "growth_of_its_distance_from_the_conduction_band_meV_per_GPa": {"HSE06": 10, "DD-r²SCAN": 11, "r²SCAN": 11}}], "agreement_of_the_methods": "Each of the defect's volumes and slopes has 3 methods. Of the 9 that aren't close to zero, they agree on every sign, and their range is a median 4% of the largest size. They agree on the order of the charges' volumes.", "series_in_HSE06": {"hydrostatic_pressure": {"volume_change_%": [-1.5, 0.0, 1.5], "pressure_GPa": [3.96, 0.0, -3.74], "band_gap_eV": [5.837, 5.784, 5.731], "charge_0": {"change_in_formation_energy_meV": [-44, 0, 29], "mean_distance_from_B_to_its_3_nearest_N_Å": [1.492, 1.494, 1.498], "mean_distance_from_H_to_its_1_nearest_N_Å": [1.014, 1.009, 1.006]}, "charge_-2": {"change_in_formation_energy_meV": [-17, 0, 2], "mean_distance_from_H_to_its_1_nearest_B_Å": [1.22, 1.218, 1.216], "mean_distance_from_B_to_its_1_nearest_H_Å": [1.22, 1.218, 1.216]}, "(0/-2)_above_the_valence_band_eV": [4.117, 4.103, 4.09]}, "biaxial_strain_on_(0 0 1)": {"strain_%": [-2.0, -1.0, 0.0, 1.0, 2.0], "stress_GPa": [-12.24, -6.02, 0.0, 5.8, 11.34], "volume_change_per_unit_strain": 1.59, "band_gap_eV": [5.433, 5.61, 5.784, 5.918, 5.763], "rise_of_the_valence_top_beyond_its_mean_slope_meV": [2, 1, 0, 1, 4], "charge_0": {"change_in_formation_energy_meV": [-156, -25, 0, -88, -210], "mean_distance_from_B_to_its_3_nearest_N_Å": [1.562, 1.563, 1.494, 1.494, 1.497], "mean_distance_from_H_to_its_1_nearest_N_Å": [1.045, 1.044, 1.009, 1.004, 1.003]}, "charge_-2": {"change_in_formation_energy_meV": [110, 71, 0, -103, -241], "mean_distance_from_H_to_its_1_nearest_B_Å": [1.221, 1.22, 1.218, 1.217, 1.216], "mean_distance_from_B_to_its_1_nearest_H_Å": [1.221, 1.22, 1.218, 1.217, 1.216]}, "(0/-2)_above_the_valence_band_eV": [4.236, 4.151, 4.103, 4.096, 4.087]}, "uniaxial_stress_along_[1 0 0]_unless_another_is_named": {"strain_%": [-1.0, 0.0, 1.0], "stress_GPa": [-3.38, 0.0, 3.43], "volume_change_per_unit_strain": 0.46, "band_gap_eV": [5.732, 5.784, 5.831], "charge_0": {"direction": ["[0 1 0]", null, "[1 0 0]"], "change_in_formation_energy_meV": [-44, 0, -64], "mean_distance_from_B_to_its_3_nearest_N_Å": [1.491, 1.494, 1.493], "mean_distance_from_H_to_its_1_nearest_N_Å": [1.01, 1.009, 1.007]}, "charge_-2": {"direction": ["[1 1 0]", null, "[1 0 0]"], "change_in_formation_energy_meV": [-10, 0, -84], "mean_distance_from_H_to_its_1_nearest_B_Å": [1.218, 1.218, 1.218], "mean_distance_from_B_to_its_1_nearest_H_Å": [1.218, 1.218, 1.218]}, "(0/-2)_above_the_valence_band_eV": [4.12, 4.103, 4.093]}}, "run_times": ["HSE06 relaxation and search for lower states of the perfect supercell, in the DFT code (168 atoms): 25 s on one H200.", "HSE06 relaxation and search for lower states, in the DFT code, 2 runs (169 atoms): 23 to 28 s each on one H200.", "HSE06 relaxations and searches for lower states under strain of the perfect supercell, in the DFT code, 4 runs (168 atoms): 36 to 72 s each on one H200.", "HSE06 relaxations and searches for lower states under strain, in the DFT code, 2 runs (169 atoms): 146 to 165 s each on one H200.", "HSE06 relaxations and searches for lower states under strain of the perfect supercell, in the DFT code (168 atoms): 38 s on one H100.", "DD-r²SCAN relaxation and search for lower states of the perfect supercell, in the DFT code (168 atoms): 33 s on one H100.", "DD-r²SCAN relaxation and search for lower states, in the DFT code, 2 runs (169 atoms): 43 to 44 s each on one H200.", "r²SCAN relaxation and search for lower states of the perfect supercell, in the DFT code (168 atoms): 95 s on 8 vCPUs (AMD EPYC).", "r²SCAN relaxation and search for lower states, in the DFT code, 2 runs (169 atoms): 136 to 243 s each on 8 vCPUs (Intel Xeon)."]}